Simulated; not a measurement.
{"series": "Wet etching by HF with H₃O⁺, with 3 further water molecules: M(OH)₃–M′H₃", "what_changes": "the elements M and M′", "about": "These values are gathered from the members' own records, and the series may have further members that aren't given here. A pair of members is compared in the methods that have both. The methods disagree on it if two put it in opposite orders, each by more than any stated margin, and it's otherwise too close to tell if one is within that margin. Signs are counted likewise. A percentage is null where the mean size is within the margin. Agreement between methods doesn't show that they're right.", "quantities": [{"quantity": "the free-energy barrier at 25 °C, in kJ/mol, as the largest rise from the separate reactants, their complex or an intermediate", "methods_and_checks": ["Each cluster is a free molecule, whose name gives the bond that breaks after a dash, or as atoms 1 and 2 of its SMILES, and one step's rate isn't a film's etch rate. The functionals' values are def2-TZVPD single points by PySCF 2.15.1, in SMD water unless another continuum is named, on B3LYP-D4's structures, which a learned potential proposed, and with B3LYP-D4's vibrations. Any CCSD(T) is Psi4 1.11's DLPNO, with MP2's correction to the basis limit and ωB97M-V's solvation. The separate reactants are the cluster alone, and the etchant with its waters, each at 1 mol/L but for water, which is pure. Every method's barrier is along the path whose top is the lowest found by ωB97M-V, though it may start from a minimum beside that path, and every method's highest free energy is on that same path, which needn't be the lowest by the other methods. These calculations missed their check against measurements. ωB97M-V's barriers are 13 kJ/mol (17%) off on average for molecules in water, and order 49 of 53 clearly different pairs rightly, but its differences are about as far off as the measured ones are large. Against films' etch rates it's 27 kJ/mol (30%) off for Si, Ge and their compounds, and 44 (54%) too low for metals' oxides. It orders only 24 of 35 clear pairs of films rightly, and wrongly makes nitride faster than silica in dilute HF, and Ge slower than Si in H₂O₂.", "The etchant's parts start together, and the cost of bringing them together from a dilute bath is left out."], "members": [{"member": "Si(OH)₃–SiH₃", "note": "Associative. Its zero leaves out the coming together of HF and H₃O⁺ from a dilute bath, whose free energy is +21 kJ/mol by ωB97M-V at 1 mol/L, from three waters round each.", "ωB97M-V": 94.3, "PBE0-D3(BJ)": 100.4, "r²SCAN-D4": 98.8, "LC-ωPBE-D3(BJ)": 118.8, "CCSD(T)": 103.2, "ωB97M-V in C-PCM": 119.4}, {"member": "Si(OH)₃–GeH₃", "note": "Associative. Its zero leaves out the coming together of HF and H₃O⁺ from a dilute bath, whose free energy is +21 kJ/mol by ωB97M-V at 1 mol/L, from three waters round each.", "ωB97M-V": 73.0, "PBE0-D3(BJ)": 78.3, "r²SCAN-D4": 74.3, "LC-ωPBE-D3(BJ)": 96.6, "ωB97M-V in C-PCM": 90.9}, {"member": "Ge(OH)₃–SiH₃", "note": "Associative. Its zero leaves out the coming together of HF and H₃O⁺ from a dilute bath, whose free energy is +21 kJ/mol by ωB97M-V at 1 mol/L, from three waters round each.", "ωB97M-V": 195.3, "PBE0-D3(BJ)": 188.3, "r²SCAN-D4": 186.0, "LC-ωPBE-D3(BJ)": 207.2, "ωB97M-V in C-PCM": 211.8}, {"member": "Ge(OH)₃–GeH₃", "note": "Associative. Its zero leaves out the coming together of HF and H₃O⁺ from a dilute bath, whose free energy is +21 kJ/mol by ωB97M-V at 1 mol/L, from three waters round each.", "ωB97M-V": 175.8, "PBE0-D3(BJ)": 174.2, "r²SCAN-D4": 170.8, "LC-ωPBE-D3(BJ)": 195.3, "ωB97M-V in C-PCM": 206.3}], "agreement": {"margin": 4.0, "all methods": {"on_each_member's_sign": {"agree": 4, "disagree": 0}, "on_each_pair's_order": {"agree": 6, "disagree": 0}}, "PBE0-D3(BJ) against ωB97M-V": {"on_each_member's_sign": {"agree": 4, "disagree": 0}, "on_each_pair's_order": {"agree": 6, "disagree": 0}, "mean_difference": 0.7, "mean_absolute_difference_as_percent_of_the_mean_size": 3.7, "mean_absolute_difference_in_changes_between_members_as_percent_of_their_mean_size": 10.3}, "r²SCAN-D4 against ωB97M-V": {"on_each_member's_sign": {"agree": 4, "disagree": 0}, "on_each_pair's_order": {"agree": 6, "disagree": 0}, "mean_difference": -2.13, "mean_absolute_difference_as_percent_of_the_mean_size": 3.7, "mean_absolute_difference_in_changes_between_members_as_percent_of_their_mean_size": 10.6}, "LC-ωPBE-D3(BJ) against ωB97M-V": {"on_each_member's_sign": {"agree": 4, "disagree": 0}, "on_each_pair's_order": {"agree": 6, "disagree": 0}, "mean_difference": 19.9, "mean_absolute_difference_as_percent_of_the_mean_size": 14.8, "mean_absolute_difference_in_changes_between_members_as_percent_of_their_mean_size": 9.3}, "ωB97M-V in C-PCM against ωB97M-V": {"on_each_member's_sign": {"agree": 4, "disagree": 0}, "on_each_pair's_order": {"agree": 6, "disagree": 0}, "mean_difference": 22.5, "mean_absolute_difference_as_percent_of_the_mean_size": 16.7, "mean_absolute_difference_in_changes_between_members_as_percent_of_their_mean_size": 11.0}}}, {"quantity": "the path's highest free energy above the separate reactants at 25 °C, in kJ/mol", "methods_and_checks": ["Each cluster is a free molecule, whose name gives the bond that breaks after a dash, or as atoms 1 and 2 of its SMILES, and one step's rate isn't a film's etch rate. The functionals' values are def2-TZVPD single points by PySCF 2.15.1, in SMD water unless another continuum is named, on B3LYP-D4's structures, which a learned potential proposed, and with B3LYP-D4's vibrations. Any CCSD(T) is Psi4 1.11's DLPNO, with MP2's correction to the basis limit and ωB97M-V's solvation. The separate reactants are the cluster alone, and the etchant with its waters, each at 1 mol/L but for water, which is pure. Every method's barrier is along the path whose top is the lowest found by ωB97M-V, though it may start from a minimum beside that path, and every method's highest free energy is on that same path, which needn't be the lowest by the other methods. These calculations missed their check against measurements. ωB97M-V's barriers are 13 kJ/mol (17%) off on average for molecules in water, and order 49 of 53 clearly different pairs rightly, but its differences are about as far off as the measured ones are large. Against films' etch rates it's 27 kJ/mol (30%) off for Si, Ge and their compounds, and 44 (54%) too low for metals' oxides. It orders only 24 of 35 clear pairs of films rightly, and wrongly makes nitride faster than silica in dilute HF, and Ge slower than Si in H₂O₂.", "The etchant's parts start together, and the cost of bringing them together from a dilute bath is left out."], "members": [{"member": "Si(OH)₃–SiH₃", "ωB97M-V": 94.3, "PBE0-D3(BJ)": 100.4, "r²SCAN-D4": 98.8, "LC-ωPBE-D3(BJ)": 118.8, "CCSD(T)": 103.2, "ωB97M-V in C-PCM": 119.4}, {"member": "Si(OH)₃–GeH₃", "ωB97M-V": 73.0, "PBE0-D3(BJ)": 78.3, "r²SCAN-D4": 74.3, "LC-ωPBE-D3(BJ)": 96.6, "ωB97M-V in C-PCM": 90.9}, {"member": "Ge(OH)₃–SiH₃", "ωB97M-V": 193.7, "PBE0-D3(BJ)": 188.3, "r²SCAN-D4": 186.0, "LC-ωPBE-D3(BJ)": 207.2, "ωB97M-V in C-PCM": 206.2}, {"member": "Ge(OH)₃–GeH₃", "ωB97M-V": 175.8, "PBE0-D3(BJ)": 174.2, "r²SCAN-D4": 170.8, "LC-ωPBE-D3(BJ)": 195.3, "ωB97M-V in C-PCM": 206.3}], "agreement": {"margin": 4.0, "all methods": {"on_each_member's_sign": {"agree": 4, "disagree": 0}, "on_each_pair's_order": {"agree": 5, "disagree": 0, "too_close_to_tell": 1}}, "PBE0-D3(BJ) against ωB97M-V": {"on_each_member's_sign": {"agree": 4, "disagree": 0}, "on_each_pair's_order": {"agree": 6, "disagree": 0}, "mean_difference": 1.1, "mean_absolute_difference_as_percent_of_the_mean_size": 3.4, "mean_absolute_difference_in_changes_between_members_as_percent_of_their_mean_size": 9.3}, "r²SCAN-D4 against ωB97M-V": {"on_each_member's_sign": {"agree": 4, "disagree": 0}, "on_each_pair's_order": {"agree": 6, "disagree": 0}, "mean_difference": -1.72, "mean_absolute_difference_as_percent_of_the_mean_size": 3.4, "mean_absolute_difference_in_changes_between_members_as_percent_of_their_mean_size": 9.7}, "LC-ωPBE-D3(BJ) against ωB97M-V": {"on_each_member's_sign": {"agree": 4, "disagree": 0}, "on_each_pair's_order": {"agree": 6, "disagree": 0}, "mean_difference": 20.3, "mean_absolute_difference_as_percent_of_the_mean_size": 15.1, "mean_absolute_difference_in_changes_between_members_as_percent_of_their_mean_size": 8.4}, "ωB97M-V in C-PCM against ωB97M-V": {"on_each_member's_sign": {"agree": 4, "disagree": 0}, "on_each_pair's_order": {"agree": 5, "disagree": 0, "too_close_to_tell": 1}, "mean_difference": 21.5, "mean_absolute_difference_as_percent_of_the_mean_size": 16.0, "mean_absolute_difference_in_changes_between_members_as_percent_of_their_mean_size": 13.8}}}]}